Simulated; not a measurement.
{"series": "O replaced by 2 Br (1/4 for each (1×1) cell), on bare (001) faces of the class: oxide", "what_changes": "the material, and with it the slab's cell and thickness", "about": "These values are gathered from the members' own records, and the series may have further members that aren't given here. A pair of members is compared in the methods that have both. The methods disagree on it if two put it in opposite orders, each by more than any stated margin, and it's otherwise too close to tell if one is within that margin. Signs are counted likewise. A percentage is null where the mean size is within the margin. Agreement between methods doesn't show that they're right.", "quantities": [{"quantity": "the mean energy of O(surface) + 2 HBr(g) → 2 Br(surface) + H₂O(g), in eV", "methods_and_checks": ["r²SCAN+rVV10, on the lowest structures that a search on learned potentials and DFT's relaxations found. A mean or a change counts from the starting surface. RPBE, rev-vdW-DF2 and HSE06 are single points on the r²SCAN+rVV10 structures and lattice, and of those only rev-vdW-DF2 has dispersion. The cell keeps the untreated lattice, so a modified layer can be strained. Energies have no zero-point, thermal or spin–orbit terms, and none is a barrier. These values haven't been checked against measurements. The starting surface is a rearranged form, which a search with nothing added found below the surface as it was first made."], "members": [{"member": "a rearranged form of bare monoclinic HfO₂(001), at 0.9 per nm²", "note": "The added atoms lie on the surface, and break none of its back bonds.", "r²SCAN+rVV10": -3.11, "RPBE": -2.03, "rev-vdW-DF2": -2.74, "HSE06": -2.63}, {"member": "a rearranged form of bare monoclinic ZrO₂(001), at 0.9 per nm²", "note": "The added atoms lie on the surface, and break none of its back bonds.", "r²SCAN+rVV10": -3.13, "RPBE": -2.0, "rev-vdW-DF2": -2.75, "HSE06": -2.61}], "agreement": {"margin": 0.03, "all methods": {"on_each_member's_sign": {"agree": 2, "disagree": 0}, "on_each_pair's_order": {"agree": 0, "disagree": 0, "too_close_to_tell": 1}}, "RPBE against r²SCAN+rVV10": {"on_each_member's_sign": {"agree": 2, "disagree": 0}, "on_each_pair's_order": {"agree": 0, "disagree": 0, "too_close_to_tell": 1}, "mean_difference": 1.1, "mean_absolute_difference_as_percent_of_the_mean_size": 35.4, "mean_absolute_difference_in_changes_between_members_as_percent_of_their_mean_size": null}, "rev-vdW-DF2 against r²SCAN+rVV10": {"on_each_member's_sign": {"agree": 2, "disagree": 0}, "on_each_pair's_order": {"agree": 0, "disagree": 0, "too_close_to_tell": 1}, "mean_difference": 0.375, "mean_absolute_difference_as_percent_of_the_mean_size": 12.0, "mean_absolute_difference_in_changes_between_members_as_percent_of_their_mean_size": null}, "HSE06 against r²SCAN+rVV10": {"on_each_member's_sign": {"agree": 2, "disagree": 0}, "on_each_pair's_order": {"agree": 0, "disagree": 0, "too_close_to_tell": 1}, "mean_difference": 0.5, "mean_absolute_difference_as_percent_of_the_mean_size": 16.0, "mean_absolute_difference_in_changes_between_members_as_percent_of_their_mean_size": null}}}, {"quantity": "the rise of the vacuum level over the slab's inside, in eV", "methods_and_checks": ["r²SCAN+rVV10, on the lowest structures that a search on learned potentials and DFT's relaxations found. A mean or a change counts from the starting surface. RPBE, rev-vdW-DF2 and HSE06 are single points on the r²SCAN+rVV10 structures and lattice, and of those only rev-vdW-DF2 has dispersion. The cell keeps the untreated lattice, so a modified layer can be strained. Energies have no zero-point, thermal or spin–orbit terms, and none is a barrier. These values haven't been checked against measurements. The starting surface is a rearranged form, which a search with nothing added found below the surface as it was first made."], "members": [{"member": "a rearranged form of bare monoclinic HfO₂(001), at 0.9 per nm²", "r²SCAN+rVV10": 0.32, "RPBE": 0.32, "rev-vdW-DF2": 0.27, "HSE06": 0.33}, {"member": "a rearranged form of bare monoclinic ZrO₂(001), at 0.9 per nm²", "r²SCAN+rVV10": 0.34, "RPBE": 0.33, "rev-vdW-DF2": 0.29, "HSE06": 0.33}], "agreement": {"margin": 0.03, "all methods": {"on_each_member's_sign": {"agree": 2, "disagree": 0}, "on_each_pair's_order": {"agree": 0, "disagree": 0, "too_close_to_tell": 1}}, "RPBE against r²SCAN+rVV10": {"on_each_member's_sign": {"agree": 2, "disagree": 0}, "on_each_pair's_order": {"agree": 0, "disagree": 0, "too_close_to_tell": 1}, "mean_difference": -0.005, "mean_absolute_difference_as_percent_of_the_mean_size": 1.5, "mean_absolute_difference_in_changes_between_members_as_percent_of_their_mean_size": null}, "rev-vdW-DF2 against r²SCAN+rVV10": {"on_each_member's_sign": {"agree": 2, "disagree": 0}, "on_each_pair's_order": {"agree": 0, "disagree": 0, "too_close_to_tell": 1}, "mean_difference": -0.05, "mean_absolute_difference_as_percent_of_the_mean_size": 15.2, "mean_absolute_difference_in_changes_between_members_as_percent_of_their_mean_size": null}, "HSE06 against r²SCAN+rVV10": {"on_each_member's_sign": {"agree": 2, "disagree": 0}, "on_each_pair's_order": {"agree": 0, "disagree": 0, "too_close_to_tell": 1}, "mean_difference": 0.0, "mean_absolute_difference_as_percent_of_the_mean_size": 3.0, "mean_absolute_difference_in_changes_between_members_as_percent_of_their_mean_size": null}}}]}